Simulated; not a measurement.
{"series": "Adsorption of the compounds MCp2Cl2 on hydroxylated α-Al₂O₃(0001), with 15.3 bridging OH per nm²", "what_changes": "the central atom M", "about": "These values are gathered from the members' own records, and the series may have further members that aren't given here. A pair of members is compared in the methods that have both. The methods disagree on it if two put it in opposite orders, each by more than any stated margin, and it's otherwise too close to tell if one is within that margin. Signs are counted likewise. A percentage is null where the mean size is within the margin. Agreement between methods doesn't show that they're right.", "quantities": [{"quantity": "adsorption energy, in eV", "methods_and_checks": ["Plane-wave PAW DFT, with one adsorbate in a periodic slab's cell. A learned potential proposed the poses, r²SCAN+rVV10 relaxed the best, and the other functionals took its lowest structure, which they relaxed again on metals and left as it was elsewhere, so another form may be lower in them. Each value is for the lowest structure found in which the adsorbate stays whole, counted from the clean slab and the free adsorbate, and is negative for binding. A member that reacted in every start, or in effect in its lowest structure, is missing. Reactions weren't searched for and no barrier was calculated, so a member with no remark on a lower product may be only metastable too. Members can also differ in their cell, as each one's coverage shows, and unlike surfaces in their slab's thickness and in how fully they're ended."], "members": [{"member": "TiCp2Cl2", "note": "0.7 per nm²; hydrogen-bonded; its class is unchecked against measurements", "r²SCAN+rVV10": -1.01, "rev-vdW-DF2": -0.88, "RPBE-D3": -1.02, "HSE06-D3": -1.17, "ωB97M-V": -1.09}, {"member": "ZrCp2Cl2", "note": "0.7 per nm²; hydrogen-bonded; its class is unchecked against measurements", "r²SCAN+rVV10": -1.02, "rev-vdW-DF2": -0.89, "RPBE-D3": -1.04, "HSE06-D3": -1.19, "ωB97M-V": -1.1}, {"member": "HfCp2Cl2", "note": "0.7 per nm²; hydrogen-bonded; its class is unchecked against measurements", "r²SCAN+rVV10": -0.99, "rev-vdW-DF2": -0.86, "RPBE-D3": -1.02, "HSE06-D3": -1.17, "ωB97M-V": -1.08}], "agreement": {"margin": 0.05, "all methods": {"on_each_member's_sign": {"agree": 3, "disagree": 0}, "on_each_pair's_order": {"agree": 0, "disagree": 0, "too_close_to_tell": 3}}, "rev-vdW-DF2 against r²SCAN+rVV10": {"on_each_member's_sign": {"agree": 3, "disagree": 0}, "on_each_pair's_order": {"agree": 0, "disagree": 0, "too_close_to_tell": 3}, "mean_difference": 0.13, "mean_absolute_difference_as_percent_of_the_mean_size": 12.9, "mean_absolute_difference_in_changes_between_members_as_percent_of_their_mean_size": null}, "RPBE-D3 against r²SCAN+rVV10": {"on_each_member's_sign": {"agree": 3, "disagree": 0}, "on_each_pair's_order": {"agree": 0, "disagree": 0, "too_close_to_tell": 3}, "mean_difference": -0.02, "mean_absolute_difference_as_percent_of_the_mean_size": 2.0, "mean_absolute_difference_in_changes_between_members_as_percent_of_their_mean_size": null}, "HSE06-D3 against r²SCAN+rVV10": {"on_each_member's_sign": {"agree": 3, "disagree": 0}, "on_each_pair's_order": {"agree": 0, "disagree": 0, "too_close_to_tell": 3}, "mean_difference": -0.17, "mean_absolute_difference_as_percent_of_the_mean_size": 16.9, "mean_absolute_difference_in_changes_between_members_as_percent_of_their_mean_size": null}, "ωB97M-V against r²SCAN+rVV10": {"on_each_member's_sign": {"agree": 3, "disagree": 0}, "on_each_pair's_order": {"agree": 0, "disagree": 0, "too_close_to_tell": 3}, "mean_difference": -0.0833, "mean_absolute_difference_as_percent_of_the_mean_size": 8.3, "mean_absolute_difference_in_changes_between_members_as_percent_of_their_mean_size": null}}}]}